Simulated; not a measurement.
{"formula": "Zn3(PO4)2·8H2O", "space_group": "C2/m", "property": "effective masses", "method": {"name": "r²SCAN+rVV10 without spin–orbit coupling or phonons, as the bare bands' conductivity masses, averaged over each edge's carriers at 300 K", "program": "The DFT code and BoltzTraP2 26.3.1", "known_error": "We have no test on bands as narrow as its holes', whose masses depend strongly on the functional, and whose real carriers often hop as small polarons, while in our tests the electrons' masses of 12 semiconductors were 8% off HSE06's."}, "notes": ["A carrier's mass is the harmonic mean over directions.", "The distance to the next band is the least at one k-point, among the states within 0.1 eV of the edge.", "A density-of-states mass gives the effective density of states at 300 K, and can lie under the conductivity mass where a band isn't parabolic.", "Coordinates of k are in the reciprocal axes of the conventional cell.", "The remaining notes are on the crystal's structure and ground state.", "The gap in r²SCAN+rVV10 is typically 20 to 30% too narrow, by our tests."], "structure": {"cell": {"a": 9.947, "b": 12.983, "c": 4.646, "beta": 104.99}, "sites": [["Zn", "2a", 0, 0, 0], ["Zn", "4g", 0, 0.3865, 0], ["H", "8j", 0.0357, 0.2159, 0.2802], ["H", "8j", 0.1259, 0.0836, 0.6374], ["H", "8j", 0.129, 0.301, 0.484], ["H", "8j", 0.1901, 0.13, 0.9565], ["P", "4i", 0.3129, 0, 0.384], ["O", "4i", 0.1548, 0, 0.3781], ["O", "4i", 0.394, 0, 0.7144], ["O", "8j", 0.1028, 0.2713, 0.2823], ["O", "8j", 0.1005, 0.1185, 0.806], ["O", "8j", 0.1577, 0.4005, 0.7704]], "relaxed_in": "r²SCAN+rVV10", "starting_structure": "a guess, made by putting other elements into another crystal's structure, and relaxing or resizing it with learned potentials"}, "values": {"electron_mass_mₑ": 0.45, "electron_masses_by_direction_mₑ": {"at 28° from [101]": 0.44, "across that direction": 0.45}, "electron_mass_within_layers_mₑ": 0.44, "electron_density_of_states_mass_mₑ": 0.44, "effective_density_of_conduction_states_at_300_K_per_cm3": 7.4e+18, "conduction_bottom_at": "Γ", "distance_to_the_next_conduction_band_eV": 2.67, "hole_mass_mₑ": 9.1, "hole_masses_by_direction_mₑ": {"at 3° from c": 3.9, "along b": 23, "at 3° from the normal to the bc plane": 38}, "hole_mass_within_layers_mₑ": 7.0, "hole_density_of_states_mass_mₑ": 8.0, "effective_density_of_valence_states_at_300_K_per_cm3": 5.7e+20, "valence_top_at": "zone-boundary point k = (1, 0, −0.5)", "distance_to_the_next_valence_band_eV": 0.12}, "ground_state": {"method": "r²SCAN+rVV10", "program": "dft", "energy_above_hull_meV_per_atom": 0, "magnetic_order": "none"}, "run_times": {"this_property": ["r²SCAN+rVV10 single point with band energies, 5 runs (37 atoms, 36 k-points): from 13 s (bands at 63 k-points) to 71 s (bands at 295 k-points) on 16 vCPUs (Intel Xeon), summing to 2.9 min.", "BoltzTraP2, band interpolation and Boltzmann transport (37 atoms, 5 bands, 447 irreducible k-points): 7 s on 4 vCPUs (AMD EPYC).", "Together these used 47 vCPU-minutes."]}}